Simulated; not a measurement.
{"formula": "Fr2Gd6N2Te7", "space_group": "C2/m", "property": "magnetic ground state among collinear orders", "method": {"name": "r²SCAN+rVV10", "program": "dft", "known_error": "On compounds whose moments are Gd's in our tests, it told rightly whether a magnet has a net moment or is an antiferromagnet in 74 of 88, and gave a net moment to 14 of the 68 antiferromagnets."}, "notes": ["The moments are spins alone, and a site's is that within a sphere whose radius is about 0.4 of its atom's shortest bond.", "A label such as Gd1 counts that element's sites, in the structure's order.", "The values with spin–orbit coupling rest on a further run, with no atom moved and the spins started along c. All the others leave it out.", "Nearly all the compounds of Fr from which the hull is built are copies of like elements' compounds, so a missing competing phase is likelier than usual.", "Without spin–orbit coupling, a narrow gap in r²SCAN+rVV10 of a compound of Sb, Te, Hg or Tl can be too wide as well as too narrow.", "With spin–orbit coupling a gap in r²SCAN+rVV10 is usually too narrow, so it needn't be nearer the real one than the gap without."], "caution": "Some of these results are doubtful; see the notes after them.", "values": {"magnetic_order": "antiferromagnetic", "kind_of_order_is_decided_in_this_method": false, "net_moment_μB_per_formula_unit": 0.0, "site_moments_μB": {"Gd1": [6.82, -6.82], "Gd2": [6.82, -6.82], "Gd3": [6.92, -6.92], "N": [0.1, -0.1], "Te3": [0.03, -0.03], "Te4": [0.05, -0.05]}, "with_spin_orbit": {"sizes_of_spin_moments_μB": {"Gd": {"from": 6.78, "to": 6.89}}}, "without_it_on_the_same_k_points": {"sizes_of_spin_moments_μB": {"Gd": {"from": 6.81, "to": 6.92}}}, "list_of_orders": [{"order": "the ground state's order (spins opposed in none of the Gd1–Gd2 pairs at 3.48 Å, none of the Gd1–Gd3 pairs at 3.70 Å, all of the Gd2–Gd2 pairs at 4.32 Å, all of the Gd3–Gd3 pairs at 4.73 Å, all of the Gd1–Gd2 pairs at 5.96 Å, all of the Gd2–Gd3 pairs at 6.16 Å and all of the Gd3–Gd3 pairs at 6.35 Å)", "energy_meV_per_magnetic_atom": -2.1}, {"order": "spins opposed in none of the Gd1–Gd2 pairs at 3.48 Å, all of the Gd1–Gd3 pairs at 3.70 Å, none of the Gd2–Gd2 pairs at 4.32 Å, all of the Gd3–Gd3 pairs at 4.73 Å, all of the Gd1–Gd2 pairs at 5.96 Å, all of the Gd2–Gd3 pairs at 6.16 Å and all of the Gd3–Gd3 pairs at 6.35 Å", "energy_meV_per_magnetic_atom": -1.9}, {"order": "spins opposed in half of the Gd1–Gd2 pairs at 3.48 Å, none of the Gd1–Gd3 pairs at 3.70 Å, none of the Gd2–Gd2 pairs at 4.32 Å, all of the Gd3–Gd3 pairs at 4.73 Å, half of the Gd1–Gd2 pairs at 5.96 Å, half of the Gd2–Gd3 pairs at 6.16 Å and all of the Gd3–Gd3 pairs at 6.35 Å", "energy_meV_per_magnetic_atom": -1.6}, {"order": "parallel spins", "energy_meV_per_magnetic_atom": 0}]}, "structure": {"cell": {"a": 24.091, "b": 4.239, "c": 11.524, "beta": 103.96}, "sites": [["Fr", "4i", 0.0665, 0, 0.6962], ["Gd", "4i", 0.1655, 0, 0.3894], ["Gd", "4i", 0.2164, 0, 0.1312], ["Gd", "4i", 0.4092, 0, 0.8639], ["N", "4i", 0.1383, 0, 0.1949], ["Te", "2a", 0, 0, 0], ["Te", "4i", 0.24, 0, 0.6615], ["Te", "4i", 0.3358, 0, 0.0561], ["Te", "4i", 0.424, 0, 0.5978]], "relaxed_in": "r²SCAN+rVV10", "starting_structure": "a guess, made by putting other elements into another crystal's structure, with its cell estimated from like compounds, by learned potentials and a fit to DFT's volumes"}, "ground_state": {"method": "r²SCAN+rVV10", "program": "dft", "energy_above_hull_meV_per_atom": 0}, "notes_on_the_results": {"notes": ["By their coarse meshes of k-points, the list's energies can be several meV off.", "The magnetic order is undecided, since the lowest states are too close to rank with confidence. One of them has a net moment of 14.0 μB per formula unit, and the values are for another. Spins are parallel out to 4.24 Å, and opposed in all of the Gd2–Gd2 pairs at 4.32 Å and in all of the Gd3–Gd3 pairs at 4.73 Å. The spins form (001) layers 2.5 to 3.0 Å apart, two up and two down. The pairs that Te bridges at over 140° are Gd–Te–Gd at 6.16 Å (152°) and 6.35 Å (180°), all opposed.", "This is the lowest state found from 40 collinear starts. The list's distances and energies, per Gd, are from rougher runs with fewer k-points, on the structure relaxed from parallel spins. With the full k-points, and relaxed only where that promised a gain, this state lies 2.1 meV per Gd below parallel spins. Relaxing this order promised next to no gain, so its structure is the one to which the parallel start relaxed. The gap depends on the order: in r²SCAN+rVV10 and on the same k-points, another state, with a net moment of 14.0 μB per formula unit, has a gap that is 0.11 eV narrower. The list leaves out further states, from −1.6 up.", "The ground state's band edges weren't searched for again with spin–orbit coupling, so its gap with that may be too wide."]}}